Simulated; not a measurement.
{"material": "Fd-3m MgAl₂O₄(100) on C2/m Al₂O₃(100)", "family": "junctions of semiconductors and insulators", "design": {"substrate": "Al2O3 C2/m", "film": "MgAl2O4", "fit": 1}, "method": "One abrupt interface between two stoichiometric slabs in vacuum, at 0 K, with the film strained to the substrate. Indices are on the axes of each space group's standard setting. Each crystal was relaxed beforehand in r²SCAN+rVV10 in VASP. The learned potential PET-MAD ranked its faces and endings, and with D3 chose the arrangement, and but for magnetic metals and some other magnets set the film's thinning and inner displacements and each slab's far face, which DFT holds as they are. r²SCAN+rVV10 in our DFT code (PAW, 480 eV, dipole correction) relaxed up to 6 Å on each side of the interface, and the same atoms of each slab alone, for up to three pairs of endings. The values are those of the pair with the highest work of separation less the cost of its two cuts, which is the potential's less what the bare slabs gain in DFT. That pair's bare film is then compared, by its shape, with a table, made once beforehand, of the substrates that this library's calculations relaxed for the same cut of its face. Here the most like of them lies clearly above the lowest in a cell that tiles this one, of those with no more paired anions. So the film is also started from that lowest slab, strained to fit, and relaxed and run in the same way as the search's. It ends 0.97 J/m² lower, so the work of separation, the film's bare levels and the dipole are that film's. The field that carries the film's band edges to the interface in the joined cell is still fitted with the search's own film. Band edges are those of the unstrained bulk crystals in HSE06, plus any spin–orbit shift, lined up by the atoms' potentials in each slab's middle, and followed to the interface along any field there.", "check_against_measurements": {"summary": "The valence offsets were compared with published measurements on 103 pairs, whatever face was measured, and the conduction offsets on 40, many of them derived from measured gaps. They were 0.91 and 0.93 eV off (root mean square). Half of the valence offsets were within 0.38 eV, but 19 missed by over 1 eV, and the worst by 3.9 eV. Sorted afterwards, those with a face that is said to be made neutral by a partly filled plane, or with a warning of a field, did no better than predicting no change, and those with a gap of over 6 eV were about 1.2 eV off. The work and the dipole are unchecked. About a fifth of the library was added after this comparison: most of its magnets, ordered alloys and semimetals, every crystal of over 24 atoms, and those with Pr, Nd or a noble gas.", "properties": {"valence offset": {"bar": "missed, with a mean error in a change of 0.92 eV, against a bar of 0.35 and 1.76 for predicting no change", "least_change_taken_as_resolved": "0.95 eV"}, "conduction offset": {"bar": "missed, with a mean error in a change of 0.70 eV, against a bar of 0.35 and 1.42 for predicting no change", "least_change_taken_as_resolved": "0.95 eV"}}}, "known_limit": "Our DFT code often warns that a k-mesh, which is shifted off Γ, lacks the crystal's symmetry. For 107 bulk crystals with that warning, the HSE06 gaps were within 0.1 eV of VASP's. Its effect on the slabs is untested.", "warnings": ["Nothing tests how far the two crystals would react in time, or whether this interface could be grown. Other faces, endings or oxygen contents can give very different values."], "caution": "Some of these results are doubtful; see the notes after them.", "substrate": {"formula": "Al2O3", "space_group": "C2/m", "lattice_lengths_A": [11.754, 2.903, 5.61], "face": "(100)", "cells_in_the_ending": 1, "outer_planes_before_relaxing": "AlO₂, Al at 0.9 Å, O₂ at 2.0 Å", "on_the_relaxed_bare_face": "each element's outermost atom lies at a depth of 0.0 Å for O and 0.3 Å for Al", "hse06_gap_eV": 6.64, "r2scan_rvv10_gap_without_spin_orbit_coupling_eV": 5.57, "spin_orbit_coupling_included": false, "bare_ionisation_energy_eV": 7.94, "bare_electron_affinity_eV": 1.3}, "film": {"formula": "MgAl2O4", "space_group": "Fd-3m", "lattice_lengths_A": [8.062, 8.062, 8.062], "face": "(100)", "cells_in_the_ending": 1, "outer_planes_before_relaxing": "AlO₂, Mg at 1.1 Å, Al₂O₄ at 2.1 Å (the cut goes through a plane of Al₂O₄, and leaves it partly filled, with AlO₂)", "on_the_relaxed_bare_face": "each element's outermost atom lies at a depth of 0.0 Å for O, 1.0 Å for Al and 1.2 Å for Mg", "note": "The lattice lengths are the unstrained crystal's, and the bare levels the strained film's.", "hse06_gap_eV": 7.27, "r2scan_rvv10_gap_without_spin_orbit_coupling_eV": 6.22, "spin_orbit_coupling_included": false, "bare_ionisation_energy_eV": 8.91, "bare_electron_affinity_eV": 1.64}, "fit": "1 cell of MgAl₂O₄(100) on 2 of Al₂O₃(100), with [01-1] along [001], in 32.6 Å² and 143 atoms; the film is strained by +1.8% and −1.6% in the plane and −0.1% along its normal", "values": {"valence_offset_eV": null, "conduction_offset_eV": null, "work_of_separation_J_per_m2": null, "shortest_distance_across_A": null, "interface_dipole_eV": null, "alignment": null}, "standard_errors": {}, "definitions": {"valence_offset_eV": "The film's valence edge less the substrate's.", "conduction_offset_eV": "The film's conduction edge less the substrate's.", "work_of_separation_J_per_m2": "The energy to part the interface into two relaxed slabs, with the film still strained.", "shortest_distance_across_A": "The shortest distance between an atom of the substrate and one of the film.", "interface_dipole_eV": "How far joining raises the film's levels against the substrate's, from where a common vacuum level puts them."}, "search": ["Al₂O₃ ends, before relaxing and in one cell of its face, in AlO₂, Al at 0.9 Å, O₂ at 2.0 Å", "MgAl₂O₄ ends, before relaxing and in one cell of its face, in AlO₂, Mg at 1.1 Å, Al₂O₄ at 2.1 Å (the cut goes through a plane of Al₂O₄, and leaves it partly filled, with AlO₂)"], "other_endings": [], "bonding": null, "structure": {"cell_A": [[0.0, 5.61, 0.0], [-5.806, 0.0, 0.0], [0.0, 0.0, 56.0]], "symbols": "O O Al Al O O Al Al O O O O Al Al O O Al Al O O O O Al Al O O Al Al O O O O Al Al O O Al Al O O O O Al Al O O Al Al O O O O Al Al O O Al Al O O O O Al Al O O Al Al O O O O Al Al O O Al Al O O O Al O Mg O O Al Al O O Mg O O Al Al O O Mg O O Al Al O O Mg O O Al Al O O Mg O O Al Al O O Mg O O Al Al O O Mg O O Al Al O O Mg O O Al Al O O Mg O Al O", "substrate_atoms": 80, "positions_from_the_learned_potential_A": [[-1.45, 1.14, 7.2], [-1.45, 4.31, 7.22], [-2.9, 5.53, 7.46], [-1.45, 2.72, 8.04], [-2.9, 2.7, 9.05], [-2.9, 5.56, 9.28], [-1.45, 5.52, 10.24], [-2.9, 2.8, 10.93], [-1.45, 3.97, 11.03], [-1.45, 1.45, 11.13], [-2.9, 2.64, 12.88], [-0.0, 0.11, 13.01], [-1.45, 1.28, 13.05], [-2.9, 4.16, 13.82], [-1.45, 4.11, 14.8], [-1.45, 1.41, 14.91], [-2.9, 1.36, 15.89], [-1.45, 4.23, 16.66], [-2.9, 5.41, 16.7], [-0.0, 2.88, 16.83], [-1.45, 4.06, 18.58], [-1.45, 1.53, 18.71], [-2.9, 2.71, 18.75], [-1.45, 5.59, 19.52], [-2.9, 5.54, 20.5], [-2.9, 2.83, 20.61], [-1.45, 2.78, 21.59], [-2.9, 0.05, 22.36], [-1.45, 1.23, 22.4], [-1.45, 4.31, 22.53], [-2.91, 5.48, 24.28], [-5.79, 2.97, 24.4], [-1.45, 4.14, 24.45], [-2.92, 1.41, 25.19], [-1.44, 1.35, 26.12], [-1.45, 4.26, 26.31], [-0.03, 4.17, 27.34], [-1.47, 1.44, 27.9], [-0.02, 2.56, 28.05], [-0.13, 0.06, 28.38], [-4.35, 1.14, 7.2], [-4.35, 4.31, 7.22], [-5.81, 5.53, 7.46], [-4.35, 2.72, 8.04], [-5.81, 2.7, 9.05], [-5.8, 5.56, 9.28], [-4.35, 5.52, 10.24], [-5.8, 2.8, 10.93], [-4.35, 3.97, 11.03], [-4.35, 1.45, 11.13], [-5.81, 2.64, 12.88], [-2.9, 0.11, 13.01], [-4.35, 1.28, 13.05], [0.0, 4.16, 13.82], [-4.35, 4.11, 14.8], [-4.35, 1.41, 14.91], [0.0, 1.36, 15.89], [-4.35, 4.23, 16.66], [0.0, 5.41, 16.7], [-2.9, 2.88, 16.83], [-4.35, 4.06, 18.58], [-4.35, 1.53, 18.71], [0.0, 2.71, 18.75], [-4.35, 5.59, 19.52], [0.0, 5.54, 20.5], [0.0, 2.83, 20.61], [-4.35, 2.78, 21.59], [0.0, 0.05, 22.36], [-4.35, 1.23, 22.4], [-4.35, 4.31, 22.53], [-5.79, 5.49, 24.28], [-2.91, 2.97, 24.41], [-4.36, 4.15, 24.47], [-5.77, 1.41, 25.2], [-4.34, 1.36, 26.23], [-4.38, 4.27, 26.37], [-2.89, 4.27, 27.31], [-4.27, 1.5, 28.15], [-2.84, 2.72, 28.18], [-2.85, 0.21, 28.15], [-5.72, 3.21, 48.8], [-1.27, 3.86, 48.13], [-2.84, 4.49, 48.23], [-4.24, 3.07, 47.65], [-1.32, 1.15, 46.56], [-1.12, 4.33, 46.41], [-2.78, 5.55, 46.53], [-5.66, 0.09, 46.22], [-4.28, 4.4, 46.19], [-4.2, 1.29, 46.47], [-1.23, 2.69, 45.35], [-5.45, 0.12, 44.41], [-2.89, 0.05, 44.53], [-4.12, 1.46, 44.37], [-4.16, 4.26, 44.35], [-2.85, 2.85, 44.27], [-5.44, 2.84, 44.25], [-1.3, 0.03, 43.39], [-4.14, 4.1, 42.46], [-4.14, 1.59, 42.46], [-5.59, 2.84, 42.36], [-2.69, 2.84, 42.36], [-1.24, 1.59, 42.25], [-1.24, 4.1, 42.25], [-4.14, 0.04, 41.32], [-2.53, 2.84, 40.45], [-5.76, 2.84, 40.45], [-1.24, 4.25, 40.34], [-1.24, 1.44, 40.34], [-5.76, 0.04, 40.23], [-2.53, 0.04, 40.23], [-4.14, 2.84, 39.37], [-1.24, 1.29, 38.43], [-1.24, 4.39, 38.43], [-2.69, 0.04, 38.33], [-5.59, 0.04, 38.33], [-4.14, 4.39, 38.22], [-4.14, 1.29, 38.23], [-1.24, 2.84, 37.29], [-5.43, 0.04, 36.43], [-2.85, 0.04, 36.43], [-4.14, 1.44, 36.31], [-4.14, 4.25, 36.31], [-2.85, 2.84, 36.2], [-5.43, 2.84, 36.2], [-1.25, 5.58, 35.35], [-4.14, 4.11, 34.38], [-4.13, 1.57, 34.41], [-5.6, 2.83, 34.33], [-2.71, 2.87, 34.28], [-1.32, 1.56, 34.29], [-1.24, 4.07, 34.17], [-4.04, 0.05, 33.17], [-2.52, 2.77, 32.24], [-5.76, 2.7, 32.54], [-1.13, 4.15, 32.14], [-1.29, 1.34, 32.49], [-5.73, 0.16, 32.08], [-2.38, 5.54, 32.12], [-4.36, 2.77, 31.18], [-0.11, 3.94, 30.48], [-5.47, 5.57, 30.21], [-4.41, 1.29, 29.98]], "relaxed_positions_A": [[-1.45, 1.14, 7.2], [-1.45, 4.31, 7.22], [-2.9, 5.53, 7.46], [-1.45, 2.72, 8.04], [-2.9, 2.7, 9.05], [-2.9, 5.56, 9.28], [-1.45, 5.52, 10.24], [-2.9, 2.8, 10.93], [-1.45, 3.97, 11.03], [-1.45, 1.45, 11.13], [-2.9, 2.64, 12.88], [0.0, 0.11, 13.01], [-1.45, 1.28, 13.05], [-2.9, 4.16, 13.82], [-1.45, 4.11, 14.8], [-1.45, 1.41, 14.91], [-2.9, 1.36, 15.89], [-1.45, 4.23, 16.66], [-2.9, 5.41, 16.7], [0.0, 2.88, 16.83], [-1.45, 4.06, 18.58], [-1.45, 1.53, 18.71], [-2.9, 2.71, 18.75], [-1.45, 5.59, 19.52], [-2.9, 5.54, 20.5], [-2.9, 2.83, 20.61], [-1.45, 2.78, 21.59], [-2.9, 0.05, 22.36], [-1.45, 1.23, 22.4], [-1.45, 4.31, 22.53], [-2.91, 5.48, 24.28], [-5.8, 2.97, 24.41], [-1.45, 4.13, 24.46], [-2.93, 1.4, 25.2], [-1.45, 1.35, 26.12], [-1.45, 4.25, 26.31], [-0.04, 4.16, 27.34], [-1.48, 1.44, 27.91], [-0.03, 2.56, 28.05], [-0.12, 0.06, 28.37], [-4.35, 1.14, 7.2], [-4.35, 4.31, 7.22], [-5.81, 5.53, 7.46], [-4.35, 2.72, 8.04], [-5.81, 2.7, 9.05], [-5.8, 5.56, 9.28], [-4.35, 5.52, 10.24], [-5.8, 2.8, 10.93], [-4.35, 3.97, 11.03], [-4.35, 1.45, 11.13], [-5.81, 2.64, 12.88], [-2.9, 0.11, 13.01], [-4.35, 1.28, 13.05], [0.0, 4.16, 13.82], [-4.35, 4.11, 14.8], [-4.35, 1.41, 14.91], [0.0, 1.36, 15.89], [-4.35, 4.23, 16.66], [0.0, 5.41, 16.7], [-2.9, 2.88, 16.83], [-4.35, 4.06, 18.58], [-4.35, 1.53, 18.71], [0.0, 2.71, 18.75], [-4.35, 5.59, 19.52], [0.0, 5.54, 20.5], [0.0, 2.83, 20.61], [-4.35, 2.78, 21.59], [0.0, 0.05, 22.36], [-4.35, 1.23, 22.4], [-4.35, 4.31, 22.53], [-5.8, 5.49, 24.28], [-2.92, 2.97, 24.42], [-4.36, 4.15, 24.47], [-5.77, 1.41, 25.21], [-4.35, 1.36, 26.23], [-4.38, 4.26, 26.37], [-2.9, 4.27, 27.32], [-4.28, 1.49, 28.16], [-2.85, 2.72, 28.18], [-2.86, 0.21, 28.16], [-5.71, 3.21, 48.82], [-1.26, 3.86, 48.15], [-2.83, 4.49, 48.25], [-4.23, 3.08, 47.67], [-1.31, 1.16, 46.58], [-1.11, 4.33, 46.43], [-2.77, 5.56, 46.54], [-5.65, 0.09, 46.24], [-4.27, 4.4, 46.21], [-4.19, 1.3, 46.49], [-1.22, 2.69, 45.37], [-5.44, 0.12, 44.43], [-2.88, 0.05, 44.55], [-4.11, 1.47, 44.39], [-4.15, 4.26, 44.37], [-2.84, 2.85, 44.29], [-5.42, 2.84, 44.26], [-1.29, 0.04, 43.41], [-4.13, 4.1, 42.48], [-4.13, 1.59, 42.48], [-5.58, 2.85, 42.37], [-2.68, 2.85, 42.37], [-1.23, 1.59, 42.27], [-1.23, 4.1, 42.27], [-4.13, 0.04, 41.33], [-2.52, 2.85, 40.47], [-5.75, 2.85, 40.47], [-1.23, 4.25, 40.36], [-1.23, 1.44, 40.36], [-5.75, 0.04, 40.25], [-2.52, 0.04, 40.25], [-4.13, 2.85, 39.39], [-1.23, 1.3, 38.45], [-1.23, 4.39, 38.45], [-2.68, 0.04, 38.35], [-5.58, 0.04, 38.35], [-4.13, 4.39, 38.24], [-4.13, 1.3, 38.24], [-1.23, 2.85, 37.31], [-5.42, 0.04, 36.44], [-2.84, 0.04, 36.44], [-4.13, 1.44, 36.33], [-4.13, 4.25, 36.33], [-2.84, 2.85, 36.22], [-5.42, 2.85, 36.22], [-1.24, 5.58, 35.37], [-4.13, 4.11, 34.39], [-4.12, 1.57, 34.42], [-5.59, 2.83, 34.35], [-2.7, 2.87, 34.3], [-1.3, 1.56, 34.3], [-1.23, 4.07, 34.18], [-4.03, 0.05, 33.18], [-2.51, 2.76, 32.26], [-5.75, 2.7, 32.54], [-1.12, 4.15, 32.15], [-1.27, 1.34, 32.5], [-5.72, 0.16, 32.08], [-2.36, 5.55, 32.11], [-4.34, 2.77, 31.18], [-0.12, 3.94, 30.48], [-5.48, 5.57, 30.22], [-4.42, 1.29, 29.98]], "largest_force_eV_per_A": 0.067}, "notes_on_the_results": {"warnings": ["MgAl₂O₄'s bare levels, and so the dipole, are those of its partly filled plane, and may be far from a real surface's. So may the line-up, where the crystals hardly bond.", "The joined cell has rearranged, moving an atom of O in MgAl₂O₄ by 1.2 Å, and another search could end elsewhere.", "Alone, the slab of MgAl₂O₄ has rearranged, moving an atom of O by 2.8 Å. Its bare levels are that slab's, and the work is measured against it.", "The joined cell is the search's own, and wasn't started again from the lower bare film, so it may not be the lowest. A lower one would have a higher work, and could have another line-up and dipole.", "The comparison with measurements had each search's own bare slabs and joined cell, so it doesn't test a work that is found this way."], "why_null": "Values of valence_offset_eV, conduction_offset_eV, work_of_separation_J_per_m2, shortest_distance_across_A, interface_dipole_eV, alignment and bonding that aren't known to be sound are left out."}, "run_times": ["structure search with the learned potential PET-MAD and D3 (143 atoms): 412 s on 16 vCPUs (AMD EPYC).", "r²SCAN+rVV10 potentials and edges of a bulk crystal in our DFT code, 2 runs (10 to 14 atoms): 4 to 5 s each on 16 vCPUs (AMD EPYC, Intel Xeon).", "HSE06 band edges of a bulk crystal in our DFT code, 2 runs (10 to 14 atoms): 11 to 27 s each on 16 vCPUs (Intel Xeon).", "r²SCAN+rVV10 relaxation of a slab in our DFT code, 3 runs (63 to 143 atoms): 60 to 306 s each on 16 vCPUs (AMD EPYC, Intel Xeon).", "r²SCAN+rVV10 single point of a slab in our DFT code, 3 runs (63 to 143 atoms): 30 to 65 s each on 16 vCPUs (AMD EPYC).", "r²SCAN+rVV10 relaxation of the film that starts from the table's slab in our DFT code (63 atoms): 158 s on 16 vCPUs (Intel Xeon).", "r²SCAN+rVV10 single point of the film that starts from the table's slab in our DFT code (63 atoms): 152 s on 16 vCPUs (Intel Xeon).", "HSE06 band edges of Al₂O₃, at listed points and over the zone, in our DFT code (10 atoms): 12 s on 16 vCPUs (Intel Xeon).", "HSE06 band edges of MgAl₂O₄, at listed points and over the zone, in our DFT code (14 atoms): 17 s on 16 vCPUs (AMD EPYC)."]}